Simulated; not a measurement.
{"material": "R-3m LaSb₅O₁₂(10-14) on Fd-3m Lu₂Ti₂O₇(110)", "family": "junctions of semiconductors and insulators", "design": {"substrate": "Lu2Ti2O7", "film": "LaSb5O12", "fit": 1}, "method": "One abrupt interface between two stoichiometric slabs in vacuum, at 0 K, with the film strained to the substrate. Indices are on the axes of each space group's standard setting. Each crystal was relaxed beforehand in r²SCAN+rVV10 in VASP. The learned potential PET-MAD ranked its faces and endings, and with D3 chose the arrangement, and but for magnetic metals and some other magnets set the film's thinning and inner displacements and each slab's far face, which DFT holds as they are. r²SCAN+rVV10 in our DFT code (PAW, 480 eV, dipole correction) relaxed up to 6 Å on each side of the interface, and the same atoms of each slab alone, for up to three pairs of endings. The values are those of the pair with the highest work of separation less the cost of its two cuts, which is the potential's less what the bare slabs gain in DFT. Band edges are those of the unstrained bulk crystals in HSE06, plus any spin–orbit shift from r²SCAN in VASP, lined up by the atoms' potentials in each slab's middle, and followed to the interface along any field there.", "check_against_measurements": {"summary": "The valence offsets were compared with published measurements on 103 pairs, whatever face was measured, and the conduction offsets on 40, many of them derived from measured gaps. They were 0.91 and 0.93 eV off (root mean square). Half of the valence offsets were within 0.38 eV, but 19 missed by over 1 eV, and the worst by 3.9 eV. Sorted afterwards, those with a face that is said to be made neutral by a partly filled plane, or with a warning of a field, did no better than predicting no change, and those with a gap of over 6 eV were about 1.2 eV off. The work and the dipole are unchecked. About a fifth of the library was added after this comparison: most of its magnets, ordered alloys and semimetals, every crystal of over 24 atoms, and those with Pr, Nd or a noble gas.", "properties": {"valence offset": {"bar": "missed, with a mean error in a change of 0.92 eV, against a bar of 0.35 and 1.76 for predicting no change", "least_change_taken_as_resolved": "0.95 eV"}, "conduction offset": {"bar": "missed, with a mean error in a change of 0.70 eV, against a bar of 0.35 and 1.42 for predicting no change", "least_change_taken_as_resolved": "0.95 eV"}}}, "known_limit": "Where our DFT code holds a lanthanide's 4f shell in the core, it uses pslibrary's PAW files with an added f projector. That projector was set by agreement with VASP, so a repeat in VASP isn't wholly independent.", "warnings": ["The 4f electrons of Lu are held in the core, as for a trivalent atom, by pslibrary's PAW files with an added f projector that was set by agreement with VASP.", "Nothing tests how far the two crystals would react in time, or whether this interface could be grown. Other faces, endings or oxygen contents can give very different values."], "caution": "Some of these results are doubtful; see the notes after them.", "substrate": {"formula": "Lu2Ti2O7", "space_group": "Fd-3m", "lattice_lengths_A": [9.937, 9.937, 9.937], "face": "(110)", "cells_in_the_ending": 1, "outer_planes_before_relaxing": "LuTiO₂, O₂ at 0.6 Å, Lu₂Ti₂O₆ at 2.0 Å (the cut goes through a plane of Lu₂Ti₂O₄, and leaves it partly filled, with LuTiO₂)", "on_the_relaxed_bare_face": "each element's outermost atom lies at a depth of 0.0 Å for O, 0.3 Å for Ti and 0.3 Å for Lu", "hse06_gap_eV": 4.27, "r2scan_rvv10_gap_without_spin_orbit_coupling_eV": 3.05, "spin_orbit_coupling_included": true, "bare_ionisation_energy_eV": 7.09, "bare_electron_affinity_eV": 2.82}, "film": {"formula": "LaSb5O12", "space_group": "R-3m", "lattice_lengths_A": [7.285, 7.285, 16.403], "face": "(10-14)", "cells_in_the_ending": 1, "outer_planes_before_relaxing": "O, Sb at 0.7 Å, SbO₃ at 1.2 Å, LaSbO₄ at 2.5 Å (the cut goes through a plane of O₃, and leaves it partly filled, with O)", "on_the_relaxed_bare_face": "each element's outermost atom lies at a depth of 0.0 Å for O, 0.4 Å for Sb and 1.9 Å for La", "note": "The lattice lengths are the unstrained crystal's, and the bare levels the strained film's.", "hse06_gap_eV": 4.7, "r2scan_rvv10_gap_without_spin_orbit_coupling_eV": 3.91, "spin_orbit_coupling_included": true, "bare_ionisation_energy_eV": 7.92, "bare_electron_affinity_eV": 3.21}, "fit": "1 cell of LaSb₅O₁₂(10-14) on 1 of Lu₂Ti₂O₇(110), with [1-210] along [1-10], in 69.8 Å² and 240 atoms; the film is strained by −0.9% and −3.5% in the plane and +1.8% along its normal", "values": {"valence_offset_eV": -0.53, "conduction_offset_eV": -0.1, "work_of_separation_J_per_m2": 1.31, "shortest_distance_across_A": 1.89, "interface_dipole_eV": 0.3, "alignment": "between types I and II, as the two conduction edges are nearly level"}, "standard_errors": {}, "definitions": {"valence_offset_eV": "The film's valence edge less the substrate's.", "conduction_offset_eV": "The film's conduction edge less the substrate's.", "work_of_separation_J_per_m2": "The energy to part the interface into two relaxed slabs, with the film still strained.", "shortest_distance_across_A": "The shortest distance between an atom of the substrate and one of the film.", "interface_dipole_eV": "How far joining raises the film's levels against the substrate's, from where a common vacuum level puts them."}, "search": ["the learned potential PET-MAD, with D3's dispersion, relaxed 32 placings, and has a work of separation of 1.30 J/m² for this one", "Lu₂Ti₂O₇ ends, before relaxing and in one cell of its face, in LuTiO₂, O₂ at 0.6 Å, Lu₂Ti₂O₆ at 2.0 Å (the cut goes through a plane of Lu₂Ti₂O₄, and leaves it partly filled, with LuTiO₂)", "LaSb₅O₁₂ ends, before relaxing and in one cell of its face, in O, Sb at 0.7 Å, SbO₃ at 1.2 Å, LaSbO₄ at 2.5 Å (the cut goes through a plane of O₃, and leaves it partly filled, with O)"], "other_endings": [], "bonding": "shortest distance across 1.89 Å (O–Ti, the film's atom first); contacts within 1.17 times their covalent radii and 0.7 Å of both atoms' shortest: O–Ti 1.4 per nm² at 1.89 Å, Sb–O 1.4 per nm² at 1.89 Å, O–Lu 1.4 per nm² at 2.23 Å", "structure": {"cell_A": [[7.027, 0.0, 0.0], [0.0, 9.937, 0.0], [0.0, 0.0, 57.6]], "symbols": "O O Lu Ti O O Lu Lu Ti Ti O O O O O O O O O O Lu Lu Ti Ti O O O O Lu Lu Ti Ti O O O O O O O O O O Lu Lu Ti Ti O O O O Lu Lu Ti Ti O O O O O O O O O O Lu Lu Ti Ti O O O O Lu Lu Ti Ti O O O O O O O O O O Lu Lu Ti Ti O O O O Lu Lu Ti Ti O O O O O O O O O O Lu Lu Ti Ti O O O O Lu Lu Ti Ti O O O O O O O O Lu Ti O O O Sb Sb O O O O O La Sb O O O O O O Sb Sb Sb Sb O O O O O O La Sb O O O O O O Sb Sb Sb Sb O O O O O O La Sb O O O O O O Sb Sb Sb Sb O O O O O O La Sb O O O O O O Sb Sb Sb Sb O O O O O O La Sb O O O O O O Sb Sb Sb Sb O O O O O O La Sb O O O O O Sb Sb O", "substrate_atoms": 132, "positions_from_the_learned_potential_A": [[1.92, 7.41, 6.74], [5.1, 7.41, 6.73], [7.02, 8.84, 7.07], [3.51, 8.39, 7.03], [4.9, 9.9, 7.21], [2.13, 9.89, 7.21], [5.26, 6.29, 8.71], [1.76, 6.29, 8.71], [5.19, 1.1, 8.65], [1.84, 1.09, 8.65], [7.02, 7.7, 8.78], [3.51, 5.11, 8.67], [3.51, 1.99, 8.54], [0.0, 0.98, 8.17], [3.51, 7.9, 8.76], [7.02, 4.83, 8.55], [5.1, 9.93, 10.1], [5.56, 2.56, 9.99], [1.47, 2.56, 9.98], [1.92, 9.93, 10.1], [3.51, 3.63, 10.14], [0.0, 8.56, 10.69], [3.51, 8.68, 10.58], [7.03, 3.84, 10.11], [2.08, 7.5, 10.82], [1.42, 5.02, 10.75], [5.6, 5.02, 10.74], [4.95, 7.5, 10.82], [1.7, 1.4, 12.19], [5.33, 1.4, 12.18], [1.77, 6.14, 12.23], [5.27, 6.14, 12.23], [3.51, 2.57, 12.13], [7.02, 0.06, 12.25], [0.0, 7.04, 12.25], [3.51, 5.46, 12.26], [7.03, 2.93, 12.18], [3.51, 9.61, 12.17], [1.47, 4.97, 13.69], [2.05, 7.45, 13.69], [4.98, 7.45, 13.69], [5.56, 4.97, 13.69], [0.0, 8.69, 13.98], [3.51, 3.73, 13.98], [0.0, 3.73, 13.98], [3.51, 8.69, 13.98], [5.56, 2.48, 14.27], [4.98, 0.0, 14.27], [2.05, 0.0, 14.27], [1.47, 2.48, 14.27], [5.27, 6.21, 15.73], [1.76, 6.21, 15.73], [5.27, 1.24, 15.73], [1.76, 1.24, 15.73], [0.0, 7.45, 15.73], [3.51, 4.97, 15.73], [3.51, 2.08, 15.73], [0.0, 0.41, 15.73], [3.51, 7.86, 15.73], [0.0, 4.56, 15.73], [4.98, 0.0, 17.2], [5.56, 2.48, 17.2], [1.47, 2.48, 17.2], [2.05, 0.0, 17.2], [3.51, 3.73, 17.49], [0.0, 8.69, 17.49], [3.51, 8.69, 17.49], [0.0, 3.73, 17.49], [2.05, 7.45, 17.78], [1.47, 4.97, 17.78], [5.56, 4.97, 17.78], [4.98, 7.45, 17.78], [1.76, 1.24, 19.25], [5.27, 1.24, 19.25], [1.76, 6.21, 19.25], [5.27, 6.21, 19.25], [3.51, 2.48, 19.25], [0.0, 0.0, 19.25], [0.0, 7.04, 19.25], [3.51, 5.38, 19.25], [0.0, 2.89, 19.25], [3.51, 9.53, 19.25], [1.47, 4.97, 20.71], [2.05, 7.45, 20.71], [4.98, 7.45, 20.71], [5.56, 4.97, 20.71], [0.0, 8.69, 21.0], [3.51, 3.73, 21.0], [0.0, 3.73, 21.0], [3.51, 8.69, 21.0], [5.56, 2.48, 21.29], [4.98, 0.0, 21.29], [2.05, 0.0, 21.29], [1.47, 2.48, 21.29], [5.26, 6.3, 22.73], [1.84, 6.37, 22.83], [5.27, 1.18, 22.75], [1.74, 1.18, 22.73], [0.01, 7.51, 22.82], [3.53, 5.01, 22.72], [3.51, 2.08, 22.73], [7.02, 0.47, 22.74], [3.54, 7.9, 22.79], [6.98, 4.58, 22.82], [4.91, 0.04, 24.19], [5.56, 2.52, 24.21], [1.43, 2.52, 24.18], [2.06, 0.03, 24.2], [3.5, 3.58, 24.32], [0.02, 8.67, 24.75], [3.5, 8.82, 24.82], [7.01, 3.67, 24.51], [2.05, 7.52, 24.91], [1.64, 4.98, 24.78], [5.42, 4.98, 24.91], [5.03, 7.57, 24.99], [1.72, 1.33, 26.17], [5.25, 1.37, 26.32], [1.71, 6.04, 26.27], [5.37, 6.19, 26.26], [3.48, 2.79, 26.27], [6.99, 0.14, 26.28], [0.06, 6.97, 26.45], [3.54, 6.12, 26.82], [7.02, 2.96, 26.29], [3.48, 9.81, 26.35], [1.46, 4.73, 27.52], [5.67, 5.04, 27.79], [3.64, 4.13, 27.96], [6.86, 3.59, 28.17], [5.38, 2.51, 28.26], [1.46, 1.98, 28.26], [4.82, 2.87, 50.87], [6.73, 3.36, 50.59], [5.29, 7.64, 49.88], [5.37, 9.56, 49.93], [7.01, 1.82, 49.48], [4.18, 2.18, 49.77], [6.66, 7.42, 48.51], [3.82, 7.53, 48.59], [1.84, 5.87, 48.34], [5.4, 1.08, 48.62], [3.69, 4.66, 48.62], [6.67, 4.59, 49.01], [1.74, 8.51, 47.62], [3.94, 0.34, 47.45], [6.62, 0.28, 47.28], [5.35, 2.53, 47.24], [5.24, 4.5, 47.47], [3.5, 8.45, 46.85], [0.0, 8.37, 46.78], [1.78, 2.35, 46.42], [1.72, 4.35, 46.41], [3.1, 6.59, 46.24], [0.41, 6.54, 46.21], [5.24, 8.24, 46.03], [3.17, 2.3, 45.04], [0.41, 2.25, 45.01], [5.3, 0.84, 45.08], [1.78, 5.79, 45.02], [0.36, 9.23, 45.02], [3.12, 9.33, 45.1], [5.3, 3.32, 44.09], [0.43, 5.01, 43.84], [3.14, 5.02, 43.85], [1.78, 7.2, 43.65], [1.78, 9.18, 43.64], [0.02, 3.17, 43.29], [3.54, 3.18, 43.29], [5.29, 7.11, 42.93], [5.3, 9.08, 42.93], [6.64, 1.33, 42.73], [3.94, 1.34, 42.73], [1.78, 3.02, 42.49], [6.67, 6.99, 41.53], [3.91, 6.99, 41.53], [1.78, 5.52, 41.54], [5.29, 0.55, 41.54], [3.91, 4.05, 41.55], [6.68, 4.05, 41.55], [1.78, 8.02, 40.59], [3.94, 9.71, 40.34], [6.65, 9.71, 40.35], [5.29, 1.96, 40.15], [5.29, 3.94, 40.14], [3.54, 7.87, 39.79], [0.03, 7.87, 39.79], [1.78, 1.87, 39.43], [1.78, 3.84, 39.42], [3.13, 6.03, 39.23], [0.43, 6.03, 39.23], [5.3, 7.72, 38.99], [3.16, 1.75, 38.03], [0.4, 1.75, 38.03], [5.29, 0.28, 38.04], [1.78, 5.25, 38.04], [0.4, 8.75, 38.05], [3.17, 8.75, 38.04], [5.3, 2.78, 37.09], [0.43, 4.47, 36.84], [3.14, 4.47, 36.84], [1.78, 6.66, 36.65], [1.78, 8.64, 36.64], [0.02, 2.63, 36.29], [3.54, 2.63, 36.29], [5.29, 6.56, 35.93], [5.3, 8.54, 35.92], [6.64, 0.79, 35.73], [3.94, 0.79, 35.73], [1.78, 2.48, 35.49], [6.65, 6.49, 34.5], [3.89, 6.46, 34.53], [1.74, 5.0, 34.54], [5.31, 0.0, 34.54], [3.87, 3.44, 34.5], [6.63, 3.57, 34.6], [1.75, 7.5, 33.54], [3.96, 9.16, 33.35], [6.65, 9.16, 33.3], [5.54, 1.44, 33.16], [5.3, 3.42, 33.14], [3.51, 7.29, 32.77], [7.01, 7.32, 32.73], [1.69, 1.32, 32.81], [1.53, 3.27, 32.53], [3.05, 5.41, 32.29], [0.36, 5.49, 32.24], [5.24, 7.22, 31.93], [3.33, 1.41, 31.66], [0.88, 1.0, 30.94], [5.18, 9.83, 31.12], [1.67, 4.62, 31.05], [0.31, 8.09, 30.91], [3.11, 8.31, 31.1], [0.26, 3.85, 29.98], [3.0, 3.48, 30.01], [2.14, 6.04, 29.79], [1.82, 7.96, 29.65], [2.42, 1.59, 29.85], [3.73, 0.36, 29.28]], "relaxed_positions_A": [[1.92, 7.41, 6.74], [5.1, 7.41, 6.73], [7.02, 8.84, 7.07], [3.51, 8.39, 7.03], [4.9, 9.9, 7.21], [2.13, 9.89, 7.21], [5.26, 6.29, 8.71], [1.76, 6.29, 8.71], [5.19, 1.1, 8.65], [1.84, 1.09, 8.65], [7.02, 7.7, 8.78], [3.51, 5.11, 8.67], [3.51, 1.99, 8.54], [0.0, 0.98, 8.17], [3.51, 7.9, 8.76], [7.02, 4.83, 8.55], [5.1, 9.93, 10.1], [5.56, 2.56, 9.99], [1.47, 2.56, 9.98], [1.92, 9.93, 10.1], [3.51, 3.63, 10.14], [0.0, 8.56, 10.69], [3.51, 8.68, 10.58], [7.03, 3.84, 10.11], [2.08, 7.5, 10.82], [1.42, 5.02, 10.75], [5.6, 5.02, 10.74], [4.95, 7.5, 10.82], [1.7, 1.4, 12.19], [5.33, 1.4, 12.18], [1.77, 6.14, 12.23], [5.27, 6.14, 12.23], [3.51, 2.57, 12.13], [7.02, 0.06, 12.25], [0.0, 7.04, 12.25], [3.51, 5.46, 12.26], [7.03, 2.93, 12.18], [3.51, 9.61, 12.17], [1.47, 4.97, 13.69], [2.05, 7.45, 13.69], [4.98, 7.45, 13.69], [5.56, 4.97, 13.69], [0.0, 8.69, 13.98], [3.51, 3.73, 13.98], [0.0, 3.73, 13.98], [3.51, 8.69, 13.98], [5.56, 2.48, 14.27], [4.98, 0.0, 14.27], [2.05, 0.0, 14.27], [1.47, 2.48, 14.27], [5.27, 6.21, 15.73], [1.76, 6.21, 15.73], [5.27, 1.24, 15.73], [1.76, 1.24, 15.73], [0.0, 7.45, 15.73], [3.51, 4.97, 15.73], [3.51, 2.08, 15.73], [0.0, 0.41, 15.73], [3.51, 7.86, 15.73], [0.0, 4.56, 15.73], [4.98, 0.0, 17.2], [5.56, 2.48, 17.2], [1.47, 2.48, 17.2], [2.05, 0.0, 17.2], [3.51, 3.73, 17.49], [0.0, 8.69, 17.49], [3.51, 8.69, 17.49], [0.0, 3.73, 17.49], [2.05, 7.45, 17.78], [1.47, 4.97, 17.78], [5.56, 4.97, 17.78], [4.98, 7.45, 17.78], [1.76, 1.24, 19.25], [5.27, 1.24, 19.25], [1.76, 6.21, 19.25], [5.27, 6.21, 19.25], [3.51, 2.48, 19.25], [0.0, 0.0, 19.25], [0.0, 7.04, 19.25], [3.51, 5.38, 19.25], [0.0, 2.89, 19.25], [3.51, 9.53, 19.25], [1.47, 4.97, 20.71], [2.05, 7.45, 20.71], [4.98, 7.45, 20.71], [5.56, 4.97, 20.71], [0.0, 8.69, 21.0], [3.51, 3.73, 21.0], [0.0, 3.73, 21.0], [3.51, 8.69, 21.0], [5.56, 2.48, 21.29], [4.98, 0.0, 21.29], [2.05, 0.0, 21.29], [1.47, 2.48, 21.29], [5.27, 6.28, 22.66], [1.87, 6.4, 22.82], [5.27, 1.18, 22.74], [1.74, 1.19, 22.72], [0.01, 7.51, 22.8], [3.53, 5.02, 22.69], [3.5, 2.1, 22.72], [7.02, 0.46, 22.73], [3.55, 7.88, 22.78], [6.96, 4.59, 22.81], [4.9, 0.06, 24.18], [5.56, 2.53, 24.21], [1.42, 2.53, 24.16], [2.05, 0.05, 24.21], [3.5, 3.61, 24.29], [0.02, 8.65, 24.74], [3.5, 8.85, 24.82], [7.01, 3.69, 24.48], [2.03, 7.54, 24.88], [1.65, 4.99, 24.74], [5.39, 5.0, 24.86], [5.03, 7.61, 24.99], [1.71, 1.35, 26.11], [5.25, 1.41, 26.25], [1.71, 6.05, 26.23], [5.35, 6.2, 26.21], [3.47, 2.81, 26.23], [6.98, 0.19, 26.19], [0.06, 6.97, 26.39], [3.53, 6.11, 26.8], [7.02, 2.96, 26.27], [3.48, 9.86, 26.34], [1.48, 4.72, 27.47], [5.65, 5.03, 27.75], [3.63, 4.14, 27.9], [6.84, 3.61, 28.12], [5.35, 2.52, 28.2], [1.48, 1.92, 28.21], [4.84, 2.86, 50.8], [6.75, 3.34, 50.52], [5.31, 7.62, 49.82], [5.39, 9.54, 49.87], [7.03, 1.8, 49.41], [4.2, 2.16, 49.71], [6.68, 7.41, 48.45], [3.84, 7.51, 48.53], [1.86, 5.85, 48.28], [5.42, 1.06, 48.56], [3.71, 4.64, 48.55], [6.69, 4.57, 48.94], [1.76, 8.5, 47.56], [3.96, 0.32, 47.39], [6.64, 0.26, 47.22], [5.37, 2.51, 47.18], [5.26, 4.49, 47.41], [3.52, 8.44, 46.78], [0.02, 8.36, 46.72], [1.8, 2.34, 46.36], [1.74, 4.33, 46.34], [3.12, 6.57, 46.18], [0.43, 6.53, 46.15], [5.26, 8.22, 45.97], [3.19, 2.29, 44.98], [0.43, 2.23, 44.95], [5.32, 0.83, 45.02], [1.8, 5.78, 44.96], [0.38, 9.21, 44.96], [3.14, 9.32, 45.04], [5.32, 3.31, 44.03], [0.45, 5.0, 43.78], [3.16, 5.0, 43.79], [1.8, 7.19, 43.59], [1.8, 9.16, 43.58], [0.04, 3.15, 43.23], [3.56, 3.16, 43.23], [5.31, 7.09, 42.87], [5.32, 9.06, 42.86], [6.66, 1.32, 42.67], [3.96, 1.32, 42.67], [1.8, 3.01, 42.43], [6.69, 6.98, 41.47], [3.93, 6.98, 41.47], [1.8, 5.51, 41.48], [5.31, 0.54, 41.48], [3.93, 4.04, 41.49], [6.7, 4.03, 41.48], [1.8, 8.0, 40.53], [3.96, 9.69, 40.28], [6.67, 9.7, 40.28], [5.31, 1.95, 40.09], [5.31, 3.92, 40.08], [3.56, 7.85, 39.73], [0.05, 7.86, 39.73], [1.8, 1.85, 39.37], [1.8, 3.82, 39.36], [3.15, 6.02, 39.17], [0.45, 6.02, 39.17], [5.32, 7.7, 38.93], [3.18, 1.74, 37.97], [0.42, 1.74, 37.97], [5.31, 0.27, 37.98], [1.8, 5.23, 37.97], [0.42, 8.73, 37.99], [3.19, 8.73, 37.98], [5.32, 2.77, 37.03], [0.45, 4.45, 36.78], [3.16, 4.46, 36.78], [1.8, 6.65, 36.59], [1.8, 8.62, 36.58], [0.04, 2.61, 36.23], [3.56, 2.62, 36.23], [5.31, 6.55, 35.87], [5.32, 8.52, 35.86], [6.66, 0.78, 35.67], [3.96, 0.78, 35.67], [1.8, 2.47, 35.43], [6.67, 6.46, 34.45], [3.91, 6.43, 34.48], [1.76, 4.97, 34.46], [5.33, -0.02, 34.48], [3.9, 3.41, 34.44], [6.64, 3.54, 34.54], [1.77, 7.47, 33.47], [3.98, 9.13, 33.3], [6.67, 9.12, 33.26], [5.55, 1.41, 33.1], [5.32, 3.39, 33.08], [3.53, 7.26, 32.71], [7.03, 7.29, 32.67], [1.73, 1.28, 32.73], [1.55, 3.23, 32.47], [3.08, 5.38, 32.24], [0.4, 5.46, 32.19], [5.26, 7.17, 31.89], [3.36, 1.39, 31.59], [0.92, 0.96, 30.88], [5.22, 9.79, 31.04], [1.69, 4.59, 30.99], [0.34, 8.07, 30.87], [3.14, 8.27, 31.05], [0.27, 3.84, 29.93], [3.02, 3.46, 29.93], [2.18, 6.01, 29.74], [1.85, 7.91, 29.61], [2.46, 1.55, 29.78], [3.78, 0.31, 29.25]], "largest_force_eV_per_A": 0.03}, "notes_on_the_results": {"warnings": ["Lu₂Ti₂O₇'s bare levels, and so the dipole, are those of its partly filled plane, and may be far from a real surface's. So may the line-up, where the crystals hardly bond.", "LaSb₅O₁₂'s bare levels, and so the dipole, are those of its partly filled plane, and may be far from a real surface's. So may the line-up, where the crystals hardly bond.", "The joined cell has rearranged, moving an atom of O in LaSb₅O₁₂ by 2.7 Å, and another search could end elsewhere.", "Alone, the slab of LaSb₅O₁₂ has rearranged, moving an atom of O by 2.3 Å, much as in the joined cell. Its bare levels are that slab's, and the work is measured against it."]}, "run_times": ["structure search with the learned potential PET-MAD and D3 (240 atoms): 723 s on 16 vCPUs (AMD EPYC).", "r²SCAN+rVV10 potentials and edges of a bulk crystal in our DFT code (22 atoms): 30 s on 16 vCPUs (AMD EPYC).", "HSE06 band edges of a bulk crystal in our DFT code (22 atoms): 35 s on 60 vCPUs (AMD EPYC).", "r²SCAN+rVV10 potentials and edges of a bulk crystal in our DFT code (18 atoms): 7 s on 16 vCPUs (AMD EPYC).", "HSE06 band edges of a bulk crystal in our DFT code (18 atoms): 17 s on 16 vCPUs (AMD EPYC).", "r²SCAN+rVV10 relaxation of a slab in our DFT code, 3 runs (132 to 240 atoms): 763 to 4,301 s each on 16 vCPUs (Intel Xeon).", "r²SCAN+rVV10 single point of a slab in our DFT code, 2 runs (132 to 240 atoms): 242 to 3,592 s each on 16 vCPUs (Intel Xeon).", "r²SCAN+rVV10 relaxation of a slab in our DFT code (108 atoms): 108 s on 16 vCPUs (Intel Xeon).", "r²SCAN+rVV10 single point of a slab in our DFT code (108 atoms): 106 s on 16 vCPUs (Intel Xeon)."]}